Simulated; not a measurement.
{"film": "amorphous In–Ga–Zn oxide (In:Ga:Zn = 1:3:2)", "defect": "one added F", "series": "Added F atoms in amorphous In–Ga–Zn oxide (In:Ga:Zn = 1:3:2), from site to site", "method": "Plane-wave PAW DFT in our DFT code, at the one k-point (¼, ¼, ¼) and at the film's own fixed lattice. r²SCAN found the structures, with the middle of a smooth cutoff at 330 eV in the searches and then at 540 eV. HSE06, DD-PBE0 and HISS are single points at those structures, at 510 eV. DD-PBE0 has 1/ε∞ = 0.294 of exact exchange, by the film's calculated ε∞, and HISS is a double range-separated hybrid. An even number of electrons was relaxed without spin, and then tested for a lower magnetic state in r²SCAN, but not in the hybrids. \"HSE06, relaxed\" is no single point, but has each structure converged again in HSE06. At each charge DFT relaxed starting structures about the site. Where a first round of those gave a form of the wanted sort, with an even number of electrons, a learned potential proposed more. The lowest form of that sort was taken, which needn't be the lowest in the cell. Where hops were searched, it then settled, step by step, into any lower minimum that it reaches with its charge kept, either over less than 0.2 eV or, if that minimum is no hop away, by a way no higher than its lowest hop. The film wasn't annealed about it. Only the ion F⁻ was searched, between the film's atoms or in the place of an O that it pushes out. The first starts lay within about 3.5 Å of the chosen O, and were followed wherever they relaxed to. A hop moves the defect by over 1.5 Å, or changes which anions are bonded to each other. It keeps its charge all the way, and in r²SCAN has a barrier back of at least 0.15 eV. Ways on which the charge leaves for a band weren't aimed at, and don't count. A move of under 2.5 Å counts only if the ion both loses a metal and gains one. Changing places with an O was hardly searched. A hop may only cross the void that it's in, and leaving that can take several times as much, so the lowest doesn't show how mobile it is. A hop's barrier is r²SCAN's highest saddle over the start, with no zero-point energy or correction for images. Where it has several, those within 0.1 eV of that one were tested too, and some lower ones, as where its prefactor is large. Its rate adds the waiting time over any of them that lengthens the wait by a quarter or more in some method. An untested one may still be the slowest. A rate is along that one way, and counts no time in any minimum but the start. A hop's end may fall further. A single hop may be undone, so these aren't the activation energies of diffusion. Climbing-image nudged elastic bands (NEBs) ran towards the likeliest neighbouring minima. A saddle was sought at each hump, and any that converged was relaxed down both sides, until saddles, or NEBs with no hump, joined the two ends, or a few rounds had run. The lowest hops found are given, with each sort of end in turn. Rates are from harmonic transition-state theory with quantum modes and no thermal expansion, times Skodje and Truhlar's tunnelling factor for a parabolic barrier. A prefactor is one saddle's rate divided by exp(−barrier/kT), so it includes the zero-point energy, which the barrier leaves out. Every method's rate has r²SCAN's prefactor, in which any other mode within 15 cm⁻¹ of zero counts as 15. The modes are the whole cell's, at the lower cutoff. Structures and charges are r²SCAN's. A way that was still unjoined after a few rounds of NEBs was dropped, unless those put it under every joined hop, in which case more were run. In, Ga and Zn count as bonded to O, F or N within 2.65, 2.35 and 2.5 Å, and to Cl within 0.35 more. Two anions are bonded within 2.1 Å, or 2.3 with Cl. A metal's count of O leaves out an added O₂. Its bond to O is broken or made if it passes that length by 0.15 Å on both sides.", "film's_making": "The film is modelled by 8 cubic, periodic and stoichiometric cells of 168 atoms, with no surface and no hydrogen of their own. A learned potential cooled each from a melt, at 10 K/ps from 1,900 to 700 K, at no pressure. r²SCAN relaxed the cells to zero pressure, though a cube keeps a shear stress of about 1 GPa, and aged them: it put a vacancy (neutral, and +2) or a proton at each O, or a hydride beside each metal atom, relaxed, undid that and relaxed again, and kept any form that was over 0.04 eV lower with no O–O or metal–metal bond. A wider search can still find lower ones. A sputtered or ALD film isn't made so, and its structure may differ.", "known_errors": "At 14 sites of seven such defects in two compositions, r²SCAN's search was repeated with about twice the starts and paths. Two, of F and Cl in an O's place, found lower starts and hadn't ended. Of the others' 14 lowest barriers, eight stayed within 0.05 eV, and six fell, by 3 to 23%, so a lower hop is often missed. Converged again in cells four times as large, in r²SCAN at the lower cutoff, 13 barriers moved by 0.06 eV (root mean square; 4% of their mean), and one of them by about 20%. Another, which moves 26 atoms, didn't converge there. At the same structures, 94 r²SCAN barriers, none of them O₂'s, differed in VASP by 0.05 eV (root mean square; 4% of their mean), and the oxide ion's by 9%. Against the RPA at the same structures, 131 barriers of F, Cl, N₂ and the oxide ion differed by 8% in r²SCAN, 4% in HSE06, 5% in DD-PBE0 and 14% in HISS (root mean squares, over their mean of 1.3 eV). These defects' prefactors weren't tested, and nor was the harmonic approximation.", "lab_check": "We know of no measured barrier or rate that is surely this defect's, so these values are unchecked.", "cell": {"atoms": "In12 Ga36 Zn24 O96", "side_Å": 12.81, "film's_density_g/cm³": 5.48}, "site": "cell 2, site 85, an O that was chosen at random, apart from its cell's others", "charges": [{"charge": "−1", "start": {"it_is": "a fluoride ion", "its_anions": [{"atom": "F", "its_metals_(and_how_many_O_each_has)": "Ga at 1.91 Å (4 O), Zn at 2.16 Å (4 O)", "Bader_charge_e": -0.8}]}, "search": "21 relaxations at neighbouring places, 35 NEBs and 22 saddles, some of which may be the same", "hops": [{"hop": "F moves to another place", "its_move_Å": 3.73, "its_metals": {"kept": "none", "lost": "GaZn", "gained": "GaZn2"}, "saddles_on_the_way": 1, "film's_change": {"furthest_move": "F by 3.73 Å", "move_over_0.5_Å": "1 F, 2 O and 1 Zn", "bonds_broken": "5 Zn–O", "bonds_made": "2 In–O and 2 Zn–O"}, "saddle": {"its_unstable_mode_moves_most": "F", "its_anions": [{"atom": "F", "its_metals_(and_how_many_O_each_has)": "Ga at 1.91 Å (4 O)", "Bader_charge_e": -0.81}], "atoms_within_3.5_Å_of_the_moving_F_xyz": "F 0.00 0.00 0.00; Ga -1.37 -0.02 1.33; O 0.00 -0.97 2.31; O -2.55 0.15 -0.19; Zn 0.38 -2.34 1.00; Ga 0.79 -1.61 -2.36; O 0.67 -2.78 -0.97; O 2.58 1.10 1.13; O -0.73 -0.73 -2.84; Zn -2.29 -0.98 -1.81; O -1.31 1.62 2.34; O 2.35 -0.63 -2.23; In 1.68 0.29 2.83; Ga -2.83 1.79 -0.90", "imaginary_wavenumber_cm⁻¹": 78}, "end": {"it_is": "a fluoride ion", "its_anions": [{"atom": "F", "its_metals_(and_how_many_O_each_has)": "Zn at 2.06 Å (3 O), Ga at 2.10 Å (4 O), Zn at 2.11 Å (3 O)", "Bader_charge_e": -0.81}]}, "end_over_the_start_eV": {"r²SCAN": 1.02, "HSE06": 1.0, "DD-PBE0": 0.98, "HISS": 0.91, "HSE06, relaxed": 1.0}, "barrier_eV": {"r²SCAN": 1.31, "HSE06": 1.27, "DD-PBE0": 1.28, "HISS": 1.3, "HSE06, relaxed": 1.27}, "barrier's_range_across_methods": {"eV": 0.04, "percent_of_their_mean": 3}, "repeats": [{"method": "r²SCAN in VASP 6.6.1, with its usual PAW potentials (In_d, Ga_d, Zn, O and F), at 600 eV and at the same k-point and structures. Where a filled level lies within 0.5 eV of the conduction edge, the lower of a singlet and a triplet is taken. A charged cell's PBEsol start warns of BRMIX, as it begins from neutral atoms.", "barrier_eV": 1.36}], "zero-point_change_eV": 0.01, "rates": {"100 °C": {"prefactor_THz": 1.9, "log10_of_the_rate_per_second": {"r²SCAN": -5.5, "HSE06": -4.9, "DD-PBE0": -5.0, "HISS": -5.2, "HSE06, relaxed": -4.9}, "range_in_decades": 0.6}, "250 °C": {"prefactor_THz": 2.2, "log10_of_the_rate_per_second": {"r²SCAN": -0.3, "HSE06": 0.1, "DD-PBE0": 0.0, "HISS": -0.2, "HSE06, relaxed": 0.1}, "range_in_decades": 0.4}, "400 °C": {"prefactor_THz": 2.3, "log10_of_the_rate_per_second": {"r²SCAN": 2.5, "HSE06": 2.8, "DD-PBE0": 2.8, "HISS": 2.7, "HSE06, relaxed": 2.8}, "range_in_decades": 0.3}}}, {"hop": "F moves to another place", "its_move_Å": 1.53, "its_metals": {"kept": "none", "lost": "GaZn", "gained": "Ga"}, "saddles_on_the_way": 2, "at_the_highest": "a rearrangement on the way", "film's_change": {"furthest_move": "O by 1.76 Å", "move_over_0.5_Å": "8 O, 1 F, 2 Zn and 1 Ga", "bonds_broken": "1 Ga–O and 6 Zn–O", "bonds_made": "1 In–O, 4 Ga–O and 4 Zn–O"}, "saddle": {"its_unstable_mode_moves_most": "O", "its_anions": [{"atom": "F", "its_metals_(and_how_many_O_each_has)": "Ga at 1.99 Å (5 O), Ga at 2.27 Å (4 O)", "Bader_charge_e": -0.82}], "moving_O's_metals": "Ga at 1.83 Å (5 O), Zn at 1.89 Å (4 O)", "atoms_within_3.5_Å_of_the_moving_O_xyz": "O 0.00 0.00 0.00; Ga 0.47 -0.41 -1.72; Zn -0.42 1.75 0.61; Ga 2.05 0.39 1.24; O 0.49 -2.37 -0.93; O 0.87 1.46 2.13; Zn -2.57 -0.31 -0.91; O -1.24 -0.62 -2.50; Ga -0.95 -2.68 0.32; O 2.79 0.63 -0.40; O 1.00 2.97 -0.10; O 0.65 1.55 -2.66; O 2.34 -1.35 1.73; O -2.66 -1.91 0.20; O -2.64 1.55 -1.40; Zn 2.24 -2.53 0.11; O 1.97 -0.84 -2.68", "imaginary_wavenumber_cm⁻¹": 135}, "end": {"it_is": "a fluoride ion", "its_anions": [{"atom": "F", "its_metals_(and_how_many_O_each_has)": "Ga at 1.94 Å (5 O)", "Bader_charge_e": -0.82}]}, "end_over_the_start_eV": {"r²SCAN": 1.28, "HSE06": 1.26, "DD-PBE0": 1.27, "HISS": 1.27, "HSE06, relaxed": 1.27}, "barrier_eV": {"r²SCAN": 1.69, "HSE06": 1.67, "DD-PBE0": 1.68, "HISS": 1.66, "HSE06, relaxed": 1.68}, "barrier's_range_across_methods": {"eV": 0.03, "percent_of_their_mean": 2}, "zero-point_change_eV": 0.01, "rates": {"100 °C": {"prefactor_THz": 7.8, "log10_of_the_rate_per_second": {"r²SCAN": -9.9, "HSE06": -9.7, "DD-PBE0": -9.8, "HISS": -9.5, "HSE06, relaxed": -9.8}, "range_in_decades": 0.4}, "250 °C": {"prefactor_THz": 9.1, "log10_of_the_rate_per_second": {"r²SCAN": -3.3, "HSE06": -3.1, "DD-PBE0": -3.2, "HISS": -3.0, "HSE06, relaxed": -3.2}, "range_in_decades": 0.3}, "400 °C": {"prefactor_THz": 9.7, "log10_of_the_rate_per_second": {"r²SCAN": 0.3, "HSE06": 0.5, "DD-PBE0": 0.4, "HISS": 0.6, "HSE06, relaxed": 0.4}, "range_in_decades": 0.2}}}], "barriers_of_the_other_hops_that_were_found,_in_r²SCAN_at_the_lower_cutoff_eV": [1.86, 1.92, 2.35]}], "note_on_the_runs": "A run of rough relaxations has up to four, with the time of all and the steps of the longest.", "run_times": ["rough r²SCAN relaxations of a search, in our DFT code, 6 runs (169 atoms): 138 to 934 s each on 4 vCPUs (AMD EPYC, Intel Xeon).", "rough r²SCAN bands, with their saddles and descents, in our DFT code, 35 runs (169 atoms): 179 to 4,838 s each on 4 vCPUs (AMD EPYC, Intel Xeon).", "r²SCAN saddle search and single point, in our DFT code, 2 runs (169 atoms): 587 to 633 s each on 8 vCPUs (Intel Xeon).", "single points in HSE06, DD-PBE0, HISS, with the search for lower states, in our DFT code (169 atoms): 47 s on one H100.", "HSE06 saddle search and single point, in our DFT code, 2 runs (169 atoms): 32 to 40 s each on one H100.", "r²SCAN relaxation and single point, in our DFT code, 2 runs (169 atoms): 229 to 510 s each on 8 vCPUs (Intel Xeon).", "single points in HSE06, DD-PBE0, HISS, with the search for lower states, in our DFT code, 3 runs (169 atoms): 661 to 872 s each on 16 vCPUs (AMD EPYC, Intel Xeon).", "HSE06 relaxation and single point, in our DFT code, 2 runs (169 atoms): 391 to 525 s each on 16 vCPUs (AMD EPYC, Intel Xeon).", "the whole cell's rough r²SCAN force constants, by finite differences, in our DFT code, 3 runs (169 atoms): 16,628 to 18,700 s each on 4 vCPUs (AMD EPYC)."]}